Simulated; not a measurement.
{"formula": "Fr2BiF6", "space_group": "P-3m1", "property": "orbital make-up of the electronic states", "method": {"name": "r²SCAN, with Löwdin's projections of the states", "program": "our DFT code", "known_error": "In our tests on 61 crystals, our DFT code and VASP agreed within 0.05 eV on a centre and 1 point on a share nine times in ten, but another choice of orbitals often changes a share by 10 to 60% of itself, and typically moves a centre by 0.1 eV, or by 0.3 for an early metal's d and 0.7 for a metal's p."}, "notes": ["Our DFT code projects the states on free atoms' orbitals, made orthogonal by Löwdin's method, and our own script averages over energy, so counts and shares are approximate.", "A shell's centre is the mean energy of the middle 80% of its filled states, over all its element's atoms, and its marks are the means around their 10% and 90% points. Its count includes its share of the bonds, so a formally empty shell has one too.", "What a shell has below the lowest energy that is counted, as in the 2s bands of N, O and F, is left out, so its count can be short.", "Energies are from the valence-band top, and states are counted down to −12 eV, or −17 for Bi 6s. A shell may have gaps between its marks, so its centre is a mean and needn't be a level. Weight in a distant band can pull a mark far out, and the centre too.", "The shares of the highest filled and the lowest empty state are means over any states that are degenerate with them. Those within 0.3 eV can differ, since a flatter band nearby can outweigh that state.", "The rest of the states lies in shells that aren't named, such as most elements' outer s, or in no orbital, as between the atoms. Most metals' empty p shells aren't projected on, so their neighbours' counts and shares take in part of that weight.", "These states are calculated without spin–orbit coupling, which would split Bi 6p.", "The remaining notes are on the crystal's structure and ground state.", "Nearly all the compounds of Fr from which the hull is built are copies of like elements' compounds, so a missing competing phase is likelier than usual.", "r²SCAN can choose the wrong magnetic order, or give one to a crystal that really has none."], "caution": "The crystal's structure or ground state is in some doubt; see the notes after the results.", "values": {"filled_shells": {"Bi 6s": {"electrons_per_atom": 1.5, "centre_eV": -8.19, "lower_mark_eV": -9.8, "upper_mark_eV": 0.0}, "Bi 6p": {"electrons_per_atom": 0.9, "centre_eV": -4.84, "lower_mark_eV": -5.7, "upper_mark_eV": -4.2}, "F 2p": {"electrons_per_atom": 5.6, "centre_eV": -3.19, "lower_mark_eV": -5.1, "upper_mark_eV": -2.6}}, "shares_within_0.3_eV_of_the_valence_band_top_percent": {"F 2p": 64, "Bi 6s": 31, "the rest": 5}, "shares_within_0.3_eV_of_the_conduction_band_bottom_percent": {"F 2p": 64, "Bi 6s": 31, "the rest": 5}, "shares_of_the_highest_filled_state_percent": {"F 2p": 64, "Bi 6s": 33, "the rest": 3}, "shares_of_the_lowest_empty_state_percent": {"F 2p": 63, "Bi 6s": 30, "the rest": 7}}, "structure": {"cell": {"a": 6.636, "c": 5.096}, "sites": [["Fr", "2d", "1/3", "2/3", 0.2974], ["Bi", "1a", 0, 0, 0], ["F", "6i", 0.1568, 0.8432, 0.7732]], "relaxed_in": "r²SCAN", "starting_structure": "a guess, made by putting other elements into another crystal's structure, with its cell estimated from like compounds, by learned potentials and a fit to DFT's volumes"}, "ground_state": {"method": "r²SCAN", "program": "our DFT code", "energy_above_hull_meV_per_atom": 12, "magnetic_order": "antiferromagnetic"}, "notes_on_the_results": {"notes": ["The remaining notes are on the crystal's structure and ground state.", "Each spin is spread over several atoms or lies between them. The spin density's absolute value adds up to 1.11 μB per formula unit, and the moments within atomic spheres, without their signs, to 0.87. The state that counts as parallel spins has a net moment of 1.00 μB per formula unit.", "Where a spin is spread over several atoms, as here, the gap in r²SCAN was typically about half of HSE06's in our tests.", "By the formula's charges, its Bi has a partly filled s shell, so in the real crystal those ions may split into two valences, and have no moments. In our tests the lowest forms of BaBiO₃, SrBiO₃ and BiO₂ had two Bi sites and no moments."]}, "run_times": {"this_property": ["Our DFT code, r²SCAN single point with density of states (18 atoms, 6×6×6 k-mesh, 10×10×10 k-mesh for the density of states, spin-polarised): 2.9 min on 16 vCPUs (Intel Xeon)."]}}